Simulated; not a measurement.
{"property": "cleavage", "host": "ZnS", "host_structure": "zinc-blende", "plane": "(1 1 0)", "series": ["The cleavage of zinc-blende ZnS", "The cleavage of zinc-blende crystals on (1 1 0)"], "definition": "The work of separation is the energy to part the crystal at a cut, per unit area, and so is the sum of the two new faces' energies. The rigid one moves the two sides apart with no atom relaxed, and the traction is its slope with the opening. The cut is the one with the lowest relaxed work that was found in the plane's own cell, and the lowest work also counts any wider cell that was searched. Griffith's toughness is the stress intensity at which a sharp mode-I crack on this plane releases the lowest work, by anisotropic elasticity in plane strain. It is given as a range over the directions of the crack's front. It leaves out lattice trapping and plastic flow, so a ductile metal's real toughness is far higher. The z axis is the plane's normal, so a slab's upper face is (1 1 0).", "method": "r²SCAN in VASP 6.6.1 (a patched build), on 20 atoms that are 19.1 Å thick, in a cell of 3.81 × 5.39 Å, with about 12.5 Å of vacuum once they're apart. The learned potential PET-MAD ranked 2 cuts of the plane's own cell, and searched the lowest for other forms, in 34 relaxations from shakes and bursts of heat. It searched 3 doubled cells and the 2×2 one likewise, for reconstructions and stepped cuts, in 1349 more. r²SCAN then relaxed the starts that are listed, and every value and structure here is DFT's. No atom was added or removed, and a reconstruction of a longer period would be missed. Proposed forms in which a layer peels off were left out, since in a metastable crystal they begin another phase. So were clean faces on which the search's heat or hard shakes had put an atom on another element's site, or sunk one metal below another, which takes diffusion. The slab's middle, with 4 of its atoms, was held as in the crystal. The rest was relaxed on 32 k-points, and the energy is on 64 k-points, with Gaussian smearing of 0.1 eV and, where its faces differ, a dipole correction. A relaxation had that only if the slab has a gap and its two vacuum levels differ by over 1 eV. The closed cell has the same points in the plane, and its cut was opened by lengthening its third vector, with fewer points along that as it opens. All values are from plane waves to 600 eV and the PAW datasets Zn_GW and S_h. Stresses were corrected for the basis's Pulay stress. Moments, parallel on each face, were tried on the atoms that lose bonds, in the rigid cut and in any low slab with a gap under 0.6 eV. A magnetic state is given if it's over 4 meV lower, so where moments are just setting in, a traction can be too high by a few per cent of the peak. PBEsol and r²SCAN+rVV10 repeated the key energies, and the traction at r²SCAN's peak, as single points on its structures, strained to their own lattices, but for r²SCAN+rVV10, which is on r²SCAN's. HSE06 repeated the relaxed work on the unstrained structures and 12 k-points, with r²SCAN's change to the finer mesh added. The other functionals had the starting moments of r²SCAN's magnetic states, and tried no others. Bader's charges are from critic2. Neighbours are listed out to 2.85 Å, or to 1.22 times the nearest one's distance if that is more, and gaps are those on the k-mesh. There is no spin–orbit coupling, zero-point motion or temperature.", "known_errors": "On the cases calculated so far, the main method missed its check against published measurements, most of them taken from abstracts or at second hand: Griffith's toughness was off by 31% (0.18 MPa√m) at the median of 37 measured planes of brittle crystals, and too low in 25, and the order was right in 92% of the pairs whose measurements differ by over 30%. The plane of lowest toughness was one that is seen to cleave most readily in 36 of 47 crystals. In a sample of planes, a finer k-mesh or a thicker slab moved the work by under 1%, but by 3% where a face reconstructs deeply. Single points in a second code, our DFT code, on the same structures gave most works within 2%, and all within about 4%. With dispersion a slab still attracts its images: twice the vacuum raised such functionals' works by up to 0.013 J/m², which is 3% of a layered crystal's. A harder search of the wider cells was then added wherever a wider form competes, except in metallic elements, but such a plane may have a still lower one. The traction is that of the cut of the lowest rigid work, and on the learned potential another cut's peak is over 10% lower in 4% of planes.", "rigid_work_of_separation_J_per_m2": {"r2SCAN": 1.893, "PBEsol": 1.85, "r2SCAN+rVV10": 2.18}, "relaxed_work_of_separation_J_per_m2": {"r2SCAN": 1.105, "PBEsol": 1.054, "r2SCAN+rVV10": 1.385, "HSE06": 0.948}, "agreement_on_the_lowest_work": "The methods span 0.437 J/m², or 39% of their mean size.", "peak_traction_GPa": {"r2SCAN": 13.6, "PBEsol": 13.8, "r2SCAN+rVV10": 14.4}, "agreement_on_the_traction": "The methods span 0.8 GPa, or 6% of their mean size.", "opening_at_the_peak_r2SCAN_ang": 0.51, "Griffith_toughness_r2SCAN_MPa_sqrt_m": [0.323, 0.355], "stiffness_along_the_normal_r2SCAN_GPa": 137, "cut": {"bonds_broken_in_the_cell": "2 Zn–S of 2.34 Å", "outermost_atoms": "1 Zn + 1 S on both faces", "gap_between_its_atomic_planes_ang": 1.91, "bonds_broken_per_nm2": 9.7, "rigid_work_per_broken_bond_r2SCAN_eV": 1.22}, "perfect_crystal_r2SCAN": {"space_group": "F-43m (216)", "conventional_cell_to_which_the_indices_refer": {"a_ang": 5.393}, "gap_eV": 2.69, "atoms": [{"element": "Zn", "neighbours_ang": "4 S at 2.335", "bader_charge_e": 0.94}, {"element": "S", "neighbours_ang": "4 Zn at 2.335", "bader_charge_e": -0.94}]}, "rigid_opening_r2SCAN": {"columns": ["opening_ang", "energy_J_per_m2", "traction_GPa", "gap_eV"], "rows": ["0 | 0.0 | 0.06 | 2.69", "0.15 | 0.067 | 7.68 | 2.64", "0.3 | 0.218 | 11.7 | 2.58", "0.45 | 0.411 | 13.4 | 2.52", "0.51 | 0.493 | 13.6 | 2.5", "0.6 | 0.615 | 13.4 | 2.46", "0.8 | 0.875 | 12.2 | 2.38", "1.05 | 1.151 | 9.8 | 2.29", "1.4 | 1.434 | 6.31 | 2.17", "1.9 | 1.668 | 3.21 | 2.08", "2.6 | 1.813 | 1.09 | 2.04", "3.6 | 1.875 | 0.18 | 2.08", "apart | 1.893 | – | 2.16"]}, "starts_on_the_coarser_mesh_r2SCAN": [{"start": "the rigid cut", "work_J_per_m2": 1.11, "ended": "as the one given"}, {"start": "a shake of the best", "work_J_per_m2": 1.11}], "relaxed_slab_r2SCAN": {"slab_gap_eV": 2.82, "ionisation_energy_of_the_highest_filled_level_which_may_be_a_surface_state_eV": 6.32, "outermost_atoms_of_either_face": [{"element": "S", "depth_ang": 0.0, "moved_outwards_ang": 0.12, "moved_sideways_ang": 0.08, "neighbours_ang": "2 Zn at 2.253, 1 Zn at 2.316", "bader_charge_e": -0.88}, {"element": "Zn", "depth_ang": 0.56, "moved_outwards_ang": -0.44, "moved_sideways_ang": 0.36, "neighbours_ang": "2 S at 2.253, 1 S at 2.278", "bader_charge_e": 0.9}, {"element": "Zn", "depth_ang": 1.94, "moved_outwards_ang": 0.08, "moved_sideways_ang": 0.01, "neighbours_ang": "1 S at 2.316, 2 S at 2.340, 1 S at 2.374", "bader_charge_e": 0.93}, {"element": "S", "depth_ang": 2.05, "moved_outwards_ang": -0.02, "moved_sideways_ang": 0.01, "neighbours_ang": "1 Zn at 2.278, 3 Zn at 2.343", "bader_charge_e": -0.94}], "structure": {"cell_ang": [[3.813, 0.0, 0.0], [0.0, 5.393, 0.0], [0.0, 0.0, 29.7]], "atoms_ang": ["Zn 3.813 5.754 6.688", "S 1.907 1.422 6.129", "Zn 5.720 8.073 8.073", "S 3.813 4.033 8.180", "Zn 7.627 10.785 10.094", "S 5.720 6.749 10.043", "Zn 9.533 13.474 11.961", "S 7.627 9.430 11.981", "Zn 11.440 16.179 13.877", "S 9.533 12.134 13.877", "Zn 13.347 18.875 15.783", "S 11.440 14.831 15.783", "Zn 15.253 21.564 17.699", "S 13.347 17.519 17.679", "Zn 17.160 24.267 19.566", "S 15.253 20.231 19.617", "Zn 19.067 26.949 21.587", "S 17.160 22.908 21.480", "Zn 20.974 30.022 22.973", "S 19.067 25.690 23.531"]}}, "run_times": ["r²SCAN relaxation of the crystal, in VASP (2 atoms): 142 s on 16 vCPUs (AMD EPYC).", "a search of cuts and their faces on the learned potential PET-MAD (20 atoms): 70 s on 16 vCPUs (Intel Xeon).", "r²SCAN relaxation of a slab, in VASP (20 atoms): 1,119 s on 16 vCPUs (AMD EPYC).", "r²SCAN relaxation of a slab, from a shake, in VASP (20 atoms): 2,402 s on 16 vCPUs (Intel Xeon).", "r²SCAN single point of the closed cell, in VASP, 2 runs (20 atoms): 56 to 542 s each on 16 vCPUs (AMD EPYC, Intel Xeon).", "r²SCAN single point of a slab, in VASP, 3 runs (20 atoms): 179 to 1,370 s each on 16 vCPUs (AMD EPYC).", "r²SCAN single point of a partly opened cut, in VASP, 11 runs (20 atoms): 341 to 859 s each on 16 vCPUs (AMD EPYC).", "PBEsol relaxation of the crystal, in VASP (2 atoms): 24 s on 16 vCPUs (AMD EPYC).", "PBEsol single point of the closed cell, in VASP (20 atoms): 234 s on 16 vCPUs (AMD EPYC).", "PBEsol single point of a slab, in VASP, 2 runs (20 atoms): 329 to 332 s each on 16 vCPUs (AMD EPYC).", "PBEsol single point of a partly opened cut, in VASP (20 atoms): 303 s on 16 vCPUs (AMD EPYC).", "r²SCAN+rVV10 single point of the closed cell, in VASP (20 atoms): 466 s on 16 vCPUs (AMD EPYC).", "r²SCAN+rVV10 single point of a slab, in VASP, 2 runs (20 atoms): 455 to 597 s each on 16 vCPUs (AMD EPYC, Intel Xeon).", "r²SCAN+rVV10 single point of a partly opened cut, in VASP (20 atoms): 701 s on 16 vCPUs (AMD EPYC).", "HSE06 single point of the closed cell, in VASP (20 atoms): 1,296 s on 32 vCPUs (Intel Xeon).", "HSE06 single point of a slab, in VASP (20 atoms): 2,467 s on 32 vCPUs (AMD EPYC).", "a search of faces in a wider cell on the learned potential PET-MAD, 4 runs (40 to 80 atoms): 722 to 4,378 s each on 16 vCPUs (AMD EPYC).", "r²SCAN phonons and stiffness of the unstrained crystal, in VASP (32 atoms): 3,180 s on 32 vCPUs (AMD EPYC)."]}